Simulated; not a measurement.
{"material": "amorphous Ge₃₈Sb₂₁Se₄₁", "family": "chalcogenide glasses", "design": {"Ge": 38, "As": 0, "Sb": 21, "Si": 0, "Ga": 0, "chalcogens": {"Se": 100}}, "nominal_atomic_percent": {"Ge": 38, "Sb": 21, "Se": 41.0}, "method": "One small cell of this glass, which a learned potential quenched from the melt. r²SCAN-D3 in the DFT code relaxed the atoms without spin, in a cell whose volume the potential had set, and HSE06 was run on the result. A gap lies between a cell's highest filled and lowest empty levels at Γ. The gap without tail states leaves about four orbitals per hundred atoms out of each band. The formation energy is from the elements' crystals, with no correction. The quench is many orders of magnitude faster than any real melt's, and the glass has no hydrogen or pores, so a deposited film may be denser or lighter. This composition may crystallise or unmix when it is really melted. In tests r²SCAN-D3 lowered the potential's resting cells by 20 to 75 meV/atom, so the potential's structures are approximate.", "check_against_measurements": "None of these values has been checked against measurements.", "atoms_in_the_cell": {"Ge": 31, "Sb": 18, "Se": 34}, "shows_crystalline_order": false, "formation_energy_ev_per_atom": -0.052, "r2scan_gap_ev": 0.425, "r2scan_gap_without_tail_states_ev": 1.075, "hse06_gap_ev": 0.558, "hse06_gap_without_tail_states_ev": 1.355, "relaxation": {"converged": true, "steps": 12, "energy_change_ev": -2.689, "largest_force_left_ev_per_angstrom": 0.055}, "structure_from_the_learned_potential": {"cubic_cell_side_angstrom": 13.312, "positions_angstrom": {"Ge": [[2.514, 6.99, 0.763], [12.311, 6.828, 13.227], [10.119, 7.437, 0.964], [8.395, 10.384, 3.903], [6.911, 4.953, 7.52], [12.55, 12.47, 2.206], [1.372, 9.585, 4.704], [12.467, 3.834, 7.175], [10.313, 3.778, 0.504], [0.338, 11.272, 6.42], [5.215, 9.687, 4.714], [7.262, 10.316, 9.283], [0.228, 7.449, 7.851], [10.24, 13.184, 1.376], [7.72, 10.31, 13.022], [5.873, 4.176, 9.684], [2.49, 5.475, 12.092], [12.414, 2.123, 5.35], [9.821, 5.447, 9.9], [1.652, 9.097, 11.241], [4.484, 2.011, 6.727], [5.713, 1.742, 8.93], [4.95, 13.255, 3.924], [8.306, 11.655, 1.714], [8.468, 5.525, 0.812], [4.764, 8.361, 8.814], [10.786, 10.345, 8.9], [6.02, 6.612, 0.347], [4.486, 7.976, 6.388], [1.362, 1.522, 4.534], [13.048, 8.82, 2.915]], "Sb": [[1.782, 11.578, 10.192], [11.464, 3.437, 3.064], [1.499, 1.626, 9.203], [10.428, 0.314, 5.529], [3.092, 12.836, 12.49], [1.566, 3.495, 0.492], [8.539, 3.009, 6.518], [7.031, 7.8, 10.18], [6.779, 1.898, 13.198], [2.801, 9.604, 0.319], [5.647, 0.146, 11.174], [3.996, 3.604, 2.086], [8.202, 12.09, 11.039], [9.285, 1.58, 3.177], [9.744, 5.196, 4.601], [12.132, 0.848, 10.183], [9.628, 1.431, 12.602], [3.195, 4.376, 6.683]], "Se": [[0.471, 6.554, 2.025], [2.855, 7.444, 9.971], [11.99, 4.622, 12.287], [4.895, 10.76, 8.922], [0.771, 4.118, 8.961], [7.966, 4.115, 10.921], [12.117, 9.329, 6.934], [11.968, 11.7, 4.476], [7.672, 4.882, 2.979], [6.361, 13.129, 1.566], [5.38, 5.743, 5.742], [11.726, 12.612, 8.108], [2.415, 1.995, 11.727], [10.45, 3.4, 8.458], [6.772, 8.729, 3.189], [2.319, 3.787, 4.188], [1.25, 0.546, 2.329], [3.287, 10.444, 3.493], [12.934, 12.142, 11.583], [2.846, 0.303, 6.048], [12.274, 5.981, 6.222], [10.606, 8.391, 3.124], [8.409, 6.763, 8.009], [9.647, 9.009, 12.537], [6.425, 11.707, 5.317], [0.004, 10.361, 1.071], [4.299, 6.316, 2.267], [6.012, 2.072, 4.881], [7.844, 0.997, 8.252], [5.549, 8.905, 12.668], [4.888, 4.967, 12.17], [2.111, 7.594, 5.89], [12.768, 8.186, 11.23], [8.733, 10.515, 7.473]]}}, "structure_relaxed_by_dft": {"cubic_cell_side_angstrom": 13.312, "positions_angstrom": {"Ge": [[2.438, 6.831, 0.702], [12.084, 6.764, 13.073], [9.965, 7.589, 0.784], [8.517, 10.506, 4.051], [7.027, 4.881, 7.462], [13.008, 12.702, 2.082], [1.428, 9.539, 4.781], [12.483, 3.748, 6.958], [10.108, 3.858, 0.391], [0.309, 11.261, 6.344], [5.315, 9.515, 4.685], [7.302, 10.425, 9.184], [0.126, 7.36, 7.752], [10.132, 13.121, 1.086], [7.771, 10.521, 12.883], [5.925, 4.522, 9.716], [2.492, 5.142, 12.119], [12.325, 2.036, 5.104], [9.893, 5.733, 9.437], [1.745, 9.078, 11.286], [4.554, 2.022, 7.056], [5.954, 2.001, 9.192], [4.866, 13.244, 4.141], [8.226, 11.625, 1.74], [8.321, 5.629, 0.549], [4.807, 8.475, 8.833], [10.797, 10.454, 8.893], [6.023, 6.94, 0.826], [4.559, 7.863, 6.427], [1.446, 1.416, 4.856], [13.079, 8.755, 2.87]], "Sb": [[1.592, 11.569, 10.243], [11.35, 3.467, 2.857], [1.369, 1.492, 9.533], [10.277, 0.245, 5.418], [3.011, 12.638, 12.534], [1.533, 3.369, 0.8], [8.654, 2.947, 6.32], [7.066, 7.856, 10.112], [6.334, 1.751, 0.27], [2.849, 9.517, 0.365], [5.585, 0.184, 11.249], [4.151, 3.823, 1.991], [8.238, 12.26, 10.839], [9.325, 1.447, 3.021], [9.556, 5.164, 4.407], [11.931, 0.836, 10.374], [9.096, 1.545, 12.617], [3.258, 4.421, 6.835]], "Se": [[0.225, 6.566, 1.77], [2.833, 7.55, 9.761], [11.855, 4.589, 12.151], [4.91, 10.844, 8.66], [0.932, 3.919, 8.712], [8.158, 4.45, 10.7], [12.067, 9.345, 6.848], [12.127, 11.777, 4.302], [7.583, 4.756, 2.728], [6.081, 12.923, 1.769], [5.468, 5.695, 5.629], [11.649, 12.773, 8.205], [2.5, 2.002, 12.026], [10.48, 3.485, 8.298], [7.005, 8.536, 3.399], [2.218, 3.706, 4.534], [1.95, 0.412, 2.722], [3.339, 10.24, 3.486], [12.833, 12.177, 11.757], [2.844, 0.378, 6.623], [12.316, 5.937, 6.032], [10.662, 8.473, 2.945], [8.442, 6.792, 7.632], [9.756, 9.266, 12.398], [6.381, 11.571, 5.32], [0.32, 10.255, 1.048], [3.704, 6.33, 2.675], [5.975, 2.045, 5.084], [7.879, 0.899, 8.496], [5.838, 9.008, 12.362], [4.951, 4.867, 12.843], [2.176, 7.493, 5.908], [12.939, 7.937, 11.133], [8.818, 10.514, 7.342]]}}, "run_times": ["a learned potential's quench at 0.5 K/ps in LAMMPS, 4 melts to a run, 4 runs (400 atoms): 5,641 to 7,842 s each on 4 vCPUs (AMD EPYC).", "a learned potential's quench of 6 small cells in LAMMPS (78 atoms): 261 s on 4 vCPUs (AMD EPYC).", "r²SCAN-D3 relaxation, 6 runs (78 to 83 atoms): 113 to 517 s each on 16 vCPUs (Intel Xeon).", "r²SCAN-D3 single point, 6 runs (78 to 83 atoms): 12 to 19 s each on 16 vCPUs (Intel Xeon).", "HSE06 single point, 6 runs (78 to 83 atoms): 37 to 75 s each on 16 vCPUs (Intel Xeon)."]}